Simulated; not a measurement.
{"material": "C2/c Li₃TaO₄(001) on Pnma MoO₃(100)", "family": "junctions of semiconductors and insulators", "design": {"substrate": "MoO3", "film": "Li3TaO4", "fit": 1}, "method": "One abrupt interface between two stoichiometric slabs in vacuum, at 0 K, with the film strained to the substrate. Indices are on the axes of each space group's standard setting. Each crystal was relaxed beforehand in r²SCAN+rVV10 in VASP. The learned potential PET-MAD ranked its faces and endings, and with D3 chose the arrangement, and but for magnetic metals and some other magnets set the film's thinning and inner displacements and each slab's far face, which DFT holds as they are. r²SCAN+rVV10 in our DFT code (PAW, 480 eV, dipole correction) relaxed up to 6 Å on each side of the interface, and the same atoms of each slab alone, for up to three pairs of endings. The values are those of the pair with the highest work of separation less the cost of its two cuts, which is the potential's less what the bare slabs gain in DFT. Band edges are those of the unstrained bulk crystals in HSE06, plus any spin–orbit shift from r²SCAN in VASP, lined up by the atoms' potentials in each slab's middle, and followed to the interface along any field there.", "check_against_measurements": {"summary": "The valence offsets were compared with published measurements on 103 pairs, whatever face was measured, and the conduction offsets on 40, many of them derived from measured gaps. They were 0.91 and 0.93 eV off (root mean square). Half of the valence offsets were within 0.38 eV, but 19 missed by over 1 eV, and the worst by 3.9 eV. Sorted afterwards, those with a face that is said to be made neutral by a partly filled plane, or with a warning of a field, did no better than predicting no change, and those with a gap of over 6 eV were about 1.2 eV off. The work and the dipole are unchecked. About a fifth of the library was added after this comparison: most of its magnets, ordered alloys and semimetals, every crystal of over 24 atoms, and those with Pr, Nd or a noble gas.", "properties": {"valence offset": {"bar": "missed, with a mean error in a change of 0.92 eV, against a bar of 0.35 and 1.76 for predicting no change", "least_change_taken_as_resolved": "0.95 eV"}, "conduction offset": {"bar": "missed, with a mean error in a change of 0.70 eV, against a bar of 0.35 and 1.42 for predicting no change", "least_change_taken_as_resolved": "0.95 eV"}}}, "warnings": ["Only those faces of Li₃TaO₄ that have small cells were tried, so it may have one of lower energy.", "Nothing tests how far the two crystals would react in time, or whether this interface could be grown. Other faces, endings or oxygen contents can give very different values."], "caution": "Some of these results are doubtful; see the notes after them.", "substrate": {"formula": "MoO3", "space_group": "Pnma", "lattice_lengths_A": [13.616, 3.687, 3.901], "face": "(100)", "cells_in_the_ending": 1, "outer_planes_before_relaxing": "O, MoO at 1.8 Å, O at 2.2 Å", "on_the_relaxed_bare_face": "each element's outermost atom lies at a depth of 0.0 Å for O and 1.7 Å for Mo", "hse06_gap_eV": 3.2, "r2scan_rvv10_gap_without_spin_orbit_coupling_eV": 2.25, "spin_orbit_coupling_included": true, "bare_ionisation_energy_eV": 9.53, "bare_electron_affinity_eV": 6.32}, "film": {"formula": "Li3TaO4", "space_group": "C2/c", "lattice_lengths_A": [8.431, 8.459, 9.246], "face": "(001)", "cells_in_the_ending": 1, "outer_planes_before_relaxing": "Li₃TaO₄, Li₃TaO₄ at 2.1 Å", "on_the_relaxed_bare_face": "each element's outermost atom lies at a depth of 0.0 Å for O, 0.2 Å for Li and 0.5 Å for Ta", "note": "The lattice lengths are the unstrained crystal's, and the bare levels the strained film's.", "hse06_gap_eV": 6.16, "r2scan_rvv10_gap_without_spin_orbit_coupling_eV": 5.12, "spin_orbit_coupling_included": true, "bare_ionisation_energy_eV": 7.59, "bare_electron_affinity_eV": 1.43}, "fit": "2 cells of Li₃TaO₄(001) on 5 of MoO₃(100), with [100] along [02-1], in 71.9 Å² and 280 atoms; the film is strained by +3.2% and −2.3% in the plane and −0.2% along its normal", "values": {"valence_offset_eV": 1.7, "conduction_offset_eV": 4.65, "work_of_separation_J_per_m2": 0.25, "shortest_distance_across_A": 2.29, "interface_dipole_eV": -0.24, "alignment": "staggered (type II), with the lower conduction edge in MoO₃ and the higher valence edge in Li₃TaO₄"}, "standard_errors": {"valence_offset_eV": 0.03, "conduction_offset_eV": 0.03, "interface_dipole_eV": 0.1, "shortest_distance_across_A": 0.03}, "definitions": {"valence_offset_eV": "The film's valence edge less the substrate's.", "conduction_offset_eV": "The film's conduction edge less the substrate's.", "work_of_separation_J_per_m2": "The energy to part the interface into two relaxed slabs, with the film still strained.", "shortest_distance_across_A": "The shortest distance between an atom of the substrate and one of the film.", "interface_dipole_eV": "How far joining raises the film's levels against the substrate's, from where a common vacuum level puts them.", "standard_errors": "Rough allowances for tied endings, a field in a slab, charge in r²SCAN's bands or a semimetal's gap on the k-mesh. They aren't statistical, and leave out the method's own error."}, "search": ["the learned potential PET-MAD, with D3's dispersion, relaxed 32 placings of 2 pairs of endings, and has a work of separation of 0.49 J/m² for this one", "MoO₃ ends, before relaxing and in one cell of its face, in O, MoO at 1.8 Å, O at 2.2 Å", "Li₃TaO₄ ends, before relaxing and in one cell of its face, in Li₃TaO₄, Li₃TaO₄ at 2.1 Å"], "other_endings": ["in the same DFT with Li₃TaO₄ ending in Li₃TaO₄, Li₃TaO₄ at 2.2 Å, which ranks 0.02 J/m² behind: valence offset +1.63 eV, conduction offset +4.58 eV, dipole −0.05 eV and work of separation 0.24 J/m², with a bare ionisation energy of 7.85 eV for Li₃TaO₄ and Li–O nearest across (its joined cell's furthest atom, of Li, moved 0.56 Å; less sure, for next to no gap in the joined cell)", "another pair of endings ties with the first, in this ranking or in the potential's alone, so its values could have come first"], "bonding": "shortest distance across 2.29 Å (Li–O, the film's atom first); contacts within 1.17 times their covalent radii and 0.7 Å of both atoms' shortest: Ta–O 1.4 per nm² at 2.49 Å", "structure": {"cell_A": [[-7.374, 3.901, 0.0], [-3.687, -7.803, 0.0], [0.0, 0.0, 56.0]], "symbols": "O Mo O O O O Mo O O Mo O O O O Mo O O Mo O O O O Mo O O Mo O O O O Mo O O Mo O O O O Mo O O Mo O O O O Mo O O Mo O O O O Mo O O Mo O O O O Mo O O Mo O O O O Mo O O Mo O O O O Mo O O Mo O O O O Mo O O Mo O O O O Mo O O Mo O O O O Mo O O Mo O O O O Mo O O Mo O O O O Mo O O Li O Ta Li O O Li Li O O Li Ta O Li O O Li O Ta Li O O Li Li O O Li Ta O Li O O Li O Ta Li O O Li Li O O Li Ta O Li O O Li O Ta Li O O Li Li O O Li Ta O Li O O Li O Ta Li O O Li Li O O Li Ta O Li O O Li O Ta Li O O Li Li O O Li Ta O Li O O Li O Ta Li O O Li Li O O Li Ta O Li O O Li O Ta Li O O Li Li O O Li Ta O Li O O Li O Ta Li O O Li Li O O Li Ta O Li O O Li O Ta Li O O Li Li O O Li Ta O Li O", "substrate_atoms": 120, "positions_from_the_learned_potential_A": [[-6.45, -3.79, 7.34], [-6.45, -3.62, 9.0], [-6.46, -1.89, 9.22], [-4.61, -3.92, 9.54], [-6.46, 0.0, 11.38], [-4.61, -2.02, 11.68], [-4.61, -0.29, 11.91], [-4.61, -0.13, 13.57], [-6.45, -2.08, 14.16], [-6.45, -2.25, 15.83], [-6.45, -0.08, 16.05], [-4.61, -1.95, 16.36], [-6.45, -1.95, 18.18], [-4.61, -3.82, 18.49], [-4.61, -1.65, 18.71], [-4.61, -1.82, 20.38], [-6.45, -3.77, 20.97], [-6.46, -3.61, 22.62], [-6.46, -1.88, 22.88], [-4.63, -3.91, 23.19], [-6.41, 0.02, 25.18], [-4.61, -2.08, 25.38], [-4.58, -0.36, 25.6], [-4.38, -0.23, 27.26], [-6.45, 0.11, 7.34], [-6.45, 0.28, 9.0], [-6.46, 2.02, 9.22], [-4.61, -0.02, 9.54], [-10.14, -3.9, 11.38], [-4.61, 1.88, 11.68], [-8.3, -4.19, 11.91], [-8.3, -4.04, 13.57], [-6.45, 1.82, 14.16], [-6.45, 1.65, 15.83], [-10.14, -3.98, 16.05], [-4.61, 1.95, 16.36], [-6.45, 1.95, 18.18], [-4.61, 0.08, 18.49], [-4.61, 2.25, 18.71], [-4.61, 2.08, 20.38], [-6.45, 0.13, 20.97], [-6.45, 0.29, 22.63], [-6.43, 2.03, 22.88], [-4.62, -0.01, 23.21], [-10.12, -3.88, 24.99], [-4.61, 1.97, 25.6], [-8.31, -4.11, 25.62], [-8.43, -3.69, 27.28], [-2.77, -3.79, 7.34], [-2.77, -3.62, 9.0], [-2.77, -1.89, 9.22], [-8.3, -0.02, 9.54], [-2.77, 0.0, 11.38], [-8.3, 1.88, 11.68], [-0.92, -0.29, 11.91], [-0.92, -0.13, 13.57], [-2.77, -2.08, 14.16], [-2.77, -2.25, 15.83], [-2.77, -0.08, 16.05], [-8.3, 1.95, 16.36], [-2.77, -1.95, 18.18], [-8.3, 0.08, 18.49], [-0.92, -1.65, 18.71], [-0.92, -1.82, 20.38], [-2.77, -3.77, 20.97], [-2.77, -3.62, 22.63], [-2.78, -1.89, 22.88], [-8.28, 0.02, 23.22], [-2.77, -0.01, 25.01], [-8.29, 1.89, 25.29], [-0.9, -0.27, 25.5], [-0.8, -0.11, 27.17], [-2.77, 0.11, 7.34], [-2.77, 0.28, 9.0], [-6.46, -5.79, 9.22], [-0.93, -0.02, 9.54], [-6.46, -3.9, 11.38], [-4.61, -5.92, 11.68], [-4.61, -4.19, 11.91], [-4.61, -4.04, 13.57], [-6.45, -5.99, 14.16], [-6.45, -6.15, 15.83], [-6.45, -3.98, 16.05], [-4.61, -5.85, 16.36], [-6.45, -5.85, 18.18], [-0.92, 0.08, 18.49], [-4.61, -5.55, 18.71], [-4.61, -5.72, 20.38], [-2.77, 0.13, 20.97], [-2.77, 0.28, 22.63], [-6.46, -5.8, 22.89], [-0.91, -0.02, 23.18], [-6.46, -3.89, 25.15], [-4.63, -5.97, 25.21], [-4.61, -4.25, 25.54], [-4.58, -4.26, 27.22], [-10.14, -3.79, 7.34], [-10.14, -3.62, 9.0], [-2.77, -5.79, 9.22], [-8.3, -3.92, 9.54], [-2.77, -3.9, 11.38], [-8.3, -2.02, 11.68], [-8.3, -0.29, 11.91], [-8.3, -0.13, 13.57], [-10.14, -2.08, 14.16], [-10.14, -2.25, 15.83], [-2.77, -3.98, 16.05], [-8.3, -1.95, 16.36], [-2.77, -5.85, 18.18], [-8.3, -3.82, 18.49], [-8.3, -1.65, 18.71], [-8.3, -1.82, 20.38], [-10.14, -3.77, 20.97], [-10.13, -3.62, 22.63], [-2.75, -5.78, 22.87], [-8.28, -3.92, 23.26], [-2.8, -3.91, 24.99], [-8.28, -1.95, 25.31], [-8.31, -0.23, 25.54], [-8.51, -0.03, 27.2], [-0.39, -0.74, 48.66], [-3.99, -2.78, 48.53], [-4.12, 2.14, 48.61], [-8.42, 1.51, 48.05], [-4.9, 0.42, 48.17], [-5.0, -5.32, 48.06], [-3.0, -1.12, 47.98], [-1.8, 0.54, 48.22], [-0.31, -0.37, 45.95], [-1.29, -2.17, 46.15], [-4.85, -0.15, 46.1], [-4.73, -5.15, 46.04], [-3.29, -1.17, 46.09], [-3.99, -2.93, 45.96], [-4.18, 1.79, 45.83], [-2.13, 0.6, 45.94], [-2.99, -1.03, 44.07], [-1.17, -2.16, 44.01], [-4.95, -5.24, 44.03], [-1.95, 0.8, 43.98], [-4.2, -3.23, 43.98], [-0.35, -0.18, 43.89], [-3.92, 1.66, 43.87], [-4.88, -0.19, 43.86], [-3.06, -1.21, 42.02], [-2.25, 0.8, 42.01], [-3.94, -3.21, 41.95], [-0.25, -0.51, 41.92], [-4.05, 1.91, 41.89], [-1.29, -2.29, 41.86], [-4.94, -5.02, 41.84], [-4.88, -0.08, 41.82], [-4.03, 1.57, 39.95], [-2.14, 0.66, 39.93], [-0.25, -0.12, 39.9], [-4.87, -0.42, 39.87], [-1.29, -1.91, 39.85], [-3.14, -1.15, 39.81], [-4.82, -5.16, 39.76], [-4.02, -3.16, 39.75], [-4.02, 1.68, 37.92], [-5.0, -0.15, 37.9], [-1.17, -2.22, 37.86], [-2.86, -1.1, 37.81], [-5.12, -5.18, 37.78], [-2.12, 0.86, 37.74], [-0.39, -0.27, 37.72], [-4.06, -3.3, 37.72], [-4.85, -4.97, 35.83], [-4.83, -0.19, 35.82], [-3.11, -1.33, 35.81], [-3.8, -3.09, 35.77], [-2.37, 0.63, 35.75], [-4.06, 1.76, 35.69], [-0.23, -0.31, 35.65], [-1.2, -2.15, 35.63], [-4.88, -5.11, 33.73], [-4.09, -3.12, 33.83], [-2.09, 0.69, 33.78], [-3.91, 1.48, 33.68], [-0.37, -0.05, 33.65], [-4.97, -0.36, 33.66], [-3.09, -1.11, 33.62], [-1.2, -2.01, 33.62], [-0.36, -0.37, 31.74], [-3.95, -3.28, 31.58], [-3.91, 1.84, 31.72], [-1.16, -2.39, 31.63], [-5.0, 0.15, 31.72], [-4.93, -5.04, 31.59], [-3.04, -1.3, 31.63], [-2.01, 0.83, 31.37], [-0.47, -0.2, 29.3], [-1.32, -2.11, 29.74], [-4.97, -0.27, 29.84], [-4.65, -4.77, 29.29], [-3.33, -1.13, 29.77], [-3.93, -2.91, 29.42], [-3.97, 1.7, 29.51], [-2.32, 0.46, 29.45], [-5.92, -2.69, 48.66], [-5.84, 3.07, 48.53], [-2.28, -3.71, 48.61], [-6.58, -4.34, 48.05], [-3.06, -5.44, 48.17], [-6.84, 0.53, 48.06], [-8.53, -3.07, 47.98], [-7.33, -1.41, 48.22], [-5.84, -2.32, 45.95], [-6.82, -4.12, 46.15], [-3.01, -6.0, 46.1], [-6.57, 0.71, 46.04], [-8.82, -3.12, 46.09], [-5.83, 2.92, 45.96], [-2.34, -4.06, 45.83], [-7.67, -1.35, 45.94], [-8.52, -2.98, 44.07], [-6.7, -4.11, 44.01], [-6.79, 0.61, 44.03], [-7.48, -1.15, 43.98], [-6.04, 2.62, 43.98], [-5.88, -2.13, 43.89], [-2.07, -4.19, 43.87], [-3.04, -6.04, 43.86], [-8.59, -3.16, 42.02], [-7.78, -1.15, 42.01], [-5.78, 2.64, 41.95], [-5.78, -2.46, 41.92], [-2.21, -3.94, 41.89], [-6.82, -4.24, 41.86], [-6.78, 0.83, 41.84], [-3.04, -5.93, 41.82], [-2.19, -4.29, 39.95], [-7.67, -1.3, 39.93], [-5.78, -2.08, 39.9], [-3.03, -6.27, 39.87], [-6.82, -3.86, 39.85], [-8.67, -3.1, 39.81], [-6.66, 0.69, 39.76], [-5.86, 2.69, 39.75], [-2.18, -4.17, 37.92], [-3.16, -6.0, 37.9], [-6.7, -4.17, 37.86], [-8.39, -3.05, 37.81], [-6.96, 0.67, 37.78], [-7.65, -1.09, 37.74], [-5.92, -2.22, 37.72], [-5.91, 2.56, 37.72], [-6.69, 0.88, 35.83], [-2.99, -6.05, 35.82], [-8.64, -3.28, 35.81], [-5.64, 2.77, 35.77], [-7.9, -1.32, 35.75], [-2.22, -4.09, 35.69], [-5.76, -2.26, 35.65], [-6.73, -4.1, 35.63], [-6.74, 0.75, 33.75], [-5.92, 2.75, 33.83], [-7.63, -1.29, 33.77], [-9.47, -0.54, 33.66], [-5.9, -2.01, 33.65], [-3.11, -6.21, 33.64], [-8.62, -3.1, 33.57], [-6.73, -3.97, 33.6], [-5.89, -2.35, 31.73], [-5.83, 2.67, 31.53], [-2.07, -4.03, 31.71], [-6.67, -4.33, 31.6], [-3.12, -5.81, 31.53], [-6.79, 0.84, 31.66], [-8.56, -3.25, 31.48], [-7.7, -1.25, 31.4], [-5.94, -2.12, 29.63], [-6.79, -4.12, 29.68], [-3.04, -6.19, 29.51], [-6.48, 0.96, 29.58], [-8.77, -3.18, 29.53], [-5.74, 2.78, 29.48], [-9.29, -0.2, 29.22], [-7.76, -1.54, 29.43]], "relaxed_positions_A": [[-6.45, -3.79, 7.34], [-6.45, -3.62, 9.0], [-6.46, -1.89, 9.22], [-4.61, -3.92, 9.54], [-6.46, 0.0, 11.38], [-4.61, -2.02, 11.68], [-4.61, -0.29, 11.91], [-4.61, -0.13, 13.57], [-6.45, -2.08, 14.16], [-6.45, -2.25, 15.83], [-6.45, -0.08, 16.05], [-4.61, -1.95, 16.36], [-6.45, -1.95, 18.18], [-4.61, -3.82, 18.49], [-4.61, -1.65, 18.71], [-4.61, -1.82, 20.38], [-6.45, -3.77, 20.97], [-6.46, -3.59, 22.63], [-6.46, -1.86, 22.86], [-4.62, -3.89, 23.15], [-6.45, 0.02, 25.05], [-4.62, -2.05, 25.36], [-4.6, -0.3, 25.52], [-4.47, -0.11, 27.18], [-6.45, 0.11, 7.34], [-6.45, 0.28, 9.0], [-6.46, 2.02, 9.22], [-4.61, -0.02, 9.54], [-10.14, -3.9, 11.38], [-4.61, 1.88, 11.68], [-8.3, -4.19, 11.91], [-8.3, -4.04, 13.57], [-6.45, 1.82, 14.16], [-6.45, 1.65, 15.83], [-10.14, -3.98, 16.05], [-4.61, 1.95, 16.36], [-6.45, 1.95, 18.18], [-4.61, 0.08, 18.49], [-4.61, 2.25, 18.71], [-4.61, 2.08, 20.38], [-6.45, 0.13, 20.97], [-6.46, 0.3, 22.63], [-6.45, 2.03, 22.86], [-4.62, 0.02, 23.19], [-10.13, -3.89, 24.96], [-4.6, 1.94, 25.44], [-8.31, -4.13, 25.54], [-8.36, -3.79, 27.2], [-2.77, -3.79, 7.34], [-2.77, -3.62, 9.0], [-2.77, -1.89, 9.22], [-8.3, -0.02, 9.54], [-2.77, 0.0, 11.38], [-8.3, 1.88, 11.68], [-0.92, -0.29, 11.91], [-0.92, -0.13, 13.57], [-2.77, -2.08, 14.16], [-2.77, -2.25, 15.83], [-2.77, -0.08, 16.05], [-8.3, 1.95, 16.36], [-2.77, -1.95, 18.18], [-8.3, 0.08, 18.49], [-0.92, -1.65, 18.71], [-0.92, -1.82, 20.38], [-2.77, -3.77, 20.97], [-2.77, -3.6, 22.63], [-2.78, -1.87, 22.86], [-8.3, 0.02, 23.18], [-2.77, -0.0, 24.98], [-8.3, 1.89, 25.28], [-0.91, -0.27, 25.5], [-0.8, -0.11, 27.16], [-2.77, 0.11, 7.34], [-2.77, 0.28, 9.0], [-6.46, -5.79, 9.22], [-0.93, -0.02, 9.54], [-6.46, -3.9, 11.38], [-4.61, -5.92, 11.68], [-4.61, -4.19, 11.91], [-4.61, -4.04, 13.57], [-6.45, -5.99, 14.16], [-6.45, -6.15, 15.83], [-6.45, -3.98, 16.05], [-4.61, -5.85, 16.36], [-6.45, -5.85, 18.18], [-0.92, 0.08, 18.49], [-4.61, -5.55, 18.71], [-4.61, -5.72, 20.38], [-2.77, 0.13, 20.97], [-2.77, 0.3, 22.63], [-6.46, -5.77, 22.86], [-0.92, -0.0, 23.14], [-6.46, -3.89, 24.99], [-4.62, -5.95, 25.19], [-4.63, -4.23, 25.51], [-4.71, -4.24, 27.18], [-10.14, -3.79, 7.34], [-10.14, -3.62, 9.0], [-2.77, -5.79, 9.22], [-8.3, -3.92, 9.54], [-2.77, -3.9, 11.38], [-8.3, -2.02, 11.68], [-8.3, -0.29, 11.91], [-8.3, -0.13, 13.57], [-10.14, -2.08, 14.16], [-10.14, -2.25, 15.83], [-2.77, -3.98, 16.05], [-8.3, -1.95, 16.36], [-2.77, -5.85, 18.18], [-8.3, -3.82, 18.49], [-8.3, -1.65, 18.71], [-8.3, -1.82, 20.38], [-10.14, -3.77, 20.97], [-10.14, -3.6, 22.63], [-2.76, -5.77, 22.85], [-8.29, -3.89, 23.2], [-2.8, -3.89, 24.98], [-8.3, -1.97, 25.28], [-8.32, -0.24, 25.52], [-8.46, -0.06, 27.18], [-0.38, -0.75, 48.65], [-3.98, -2.8, 48.52], [-4.11, 2.13, 48.59], [-8.41, 1.49, 48.04], [-4.89, 0.4, 48.16], [-4.98, -5.33, 48.05], [-2.99, -1.13, 47.97], [-1.79, 0.53, 48.2], [-0.29, -0.38, 45.94], [-1.27, -2.19, 46.14], [-4.84, -0.17, 46.09], [-4.72, -5.16, 46.03], [-3.28, -1.19, 46.08], [-3.97, -2.95, 45.95], [-4.17, 1.77, 45.82], [-2.12, 0.58, 45.93], [-2.98, -1.05, 44.06], [-1.15, -2.17, 44.0], [-4.94, -5.26, 44.02], [-1.94, 0.78, 43.96], [-4.18, -3.25, 43.97], [-0.33, -0.2, 43.88], [-3.9, 1.64, 43.86], [-4.87, -0.21, 43.85], [-3.04, -1.22, 42.01], [-2.24, 0.78, 42.0], [-3.92, -3.23, 41.94], [-0.24, -0.52, 41.9], [-4.04, 1.89, 41.88], [-1.28, -2.3, 41.85], [-4.92, -5.04, 41.83], [-4.87, -0.09, 41.81], [-4.02, 1.55, 39.94], [-2.12, 0.64, 39.92], [-0.24, -0.14, 39.89], [-4.86, -0.44, 39.86], [-1.27, -1.93, 39.84], [-3.13, -1.17, 39.8], [-4.81, -5.18, 39.75], [-4.0, -3.18, 39.74], [-4.01, 1.67, 37.91], [-4.99, -0.17, 37.89], [-1.15, -2.24, 37.85], [-2.84, -1.11, 37.79], [-5.1, -5.2, 37.77], [-2.1, 0.85, 37.73], [-0.38, -0.29, 37.71], [-4.05, -3.31, 37.71], [-4.84, -4.99, 35.82], [-4.82, -0.21, 35.81], [-3.1, -1.34, 35.8], [-3.78, -3.1, 35.76], [-2.35, 0.62, 35.73], [-4.05, 1.74, 35.67], [-0.21, -0.33, 35.64], [-1.19, -2.16, 35.62], [-4.89, -5.14, 33.81], [-4.08, -3.13, 33.79], [-2.08, 0.68, 33.73], [-3.91, 1.47, 33.68], [-0.35, -0.06, 33.66], [-4.96, -0.37, 33.65], [-3.08, -1.13, 33.65], [-1.19, -2.03, 33.6], [-0.36, -0.39, 31.72], [-3.93, -3.28, 31.77], [-3.9, 1.82, 31.68], [-1.13, -2.4, 31.64], [-4.98, 0.12, 31.7], [-4.91, -5.07, 31.55], [-3.03, -1.33, 31.62], [-2.05, 0.79, 31.48], [-0.43, -0.21, 29.45], [-1.3, -2.11, 29.72], [-4.95, -0.31, 29.79], [-4.64, -4.82, 29.39], [-3.29, -1.16, 29.76], [-3.88, -2.91, 29.28], [-3.96, 1.68, 29.53], [-2.33, 0.44, 29.39], [-5.91, -2.71, 48.65], [-5.82, 3.05, 48.52], [-2.26, -3.73, 48.59], [-6.56, -4.36, 48.04], [-3.05, -5.45, 48.16], [-6.83, 0.52, 48.05], [-8.52, -3.09, 47.97], [-7.32, -1.42, 48.2], [-5.82, -2.33, 45.94], [-6.8, -4.14, 46.14], [-2.99, -6.02, 46.09], [-6.56, 0.69, 46.03], [-8.81, -3.14, 46.08], [-5.82, 2.9, 45.95], [-2.33, -4.08, 45.82], [-7.65, -1.37, 45.93], [-8.51, -3.0, 44.06], [-6.68, -4.12, 44.0], [-6.78, 0.59, 44.02], [-7.47, -1.17, 43.96], [-6.03, 2.6, 43.97], [-5.86, -2.15, 43.88], [-2.06, -4.21, 43.86], [-3.03, -6.06, 43.85], [-8.57, -3.17, 42.01], [-7.77, -1.17, 42.0], [-5.77, 2.63, 41.94], [-5.77, -2.47, 41.9], [-2.19, -3.96, 41.88], [-6.81, -4.25, 41.85], [-6.77, 0.81, 41.83], [-3.03, -5.94, 41.81], [-2.17, -4.3, 39.94], [-7.65, -1.31, 39.92], [-5.77, -2.09, 39.89], [-3.01, -6.29, 39.86], [-6.8, -3.88, 39.84], [-8.66, -3.12, 39.8], [-6.65, 0.67, 39.75], [-5.85, 2.68, 39.74], [-2.17, -4.19, 37.91], [-3.14, -6.02, 37.89], [-6.68, -4.19, 37.85], [-8.37, -3.07, 37.79], [-6.95, 0.66, 37.77], [-7.63, -1.1, 37.73], [-5.91, -2.24, 37.71], [-5.89, 2.54, 37.71], [-6.68, 0.87, 35.82], [-2.98, -6.06, 35.81], [-8.63, -3.29, 35.8], [-5.63, 2.75, 35.76], [-7.89, -1.33, 35.73], [-2.2, -4.11, 35.67], [-5.74, -2.28, 35.64], [-6.72, -4.11, 35.62], [-6.73, 0.73, 33.8], [-5.92, 2.74, 33.78], [-7.62, -1.3, 33.72], [-9.46, -0.55, 33.67], [-5.89, -2.02, 33.67], [-3.11, -6.22, 33.63], [-8.61, -3.11, 33.62], [-6.72, -4.0, 33.57], [-5.87, -2.37, 31.72], [-5.8, 2.65, 31.65], [-2.06, -4.05, 31.66], [-6.64, -4.35, 31.61], [-3.1, -5.83, 31.57], [-6.78, 0.8, 31.62], [-8.57, -3.26, 31.48], [-7.66, -1.24, 31.46], [-5.92, -2.14, 29.61], [-6.79, -4.12, 29.67], [-3.03, -6.19, 29.48], [-6.48, 0.95, 29.59], [-8.76, -3.19, 29.58], [-5.74, 2.79, 29.41], [-9.36, -0.21, 29.36], [-7.76, -1.56, 29.38]], "largest_force_eV_per_A": 0.02}, "notes_on_the_results": {"warnings": ["The joined cell has next to no gap in r²SCAN, so the offsets depend on how the states there are filled."]}, "run_times": ["structure search with the learned potential PET-MAD and D3 (280 atoms): 971 s on 16 vCPUs (AMD EPYC).", "r²SCAN+rVV10 potentials and edges of a bulk crystal in our DFT code, 2 runs (16 to 32 atoms): 6 to 25 s each on 16 vCPUs (AMD EPYC).", "HSE06 band edges of a bulk crystal in our DFT code (16 atoms): 13 s on 16 vCPUs (Intel Xeon).", "HSE06 band edges of a bulk crystal in our DFT code (32 atoms): 13 s on 60 vCPUs (AMD EPYC).", "r²SCAN+rVV10 relaxation of a slab in our DFT code, 5 runs (120 to 280 atoms): 78 to 1,109 s each on 16 vCPUs (AMD EPYC, Intel Xeon).", "r²SCAN+rVV10 single point of a slab in our DFT code, 2 runs (280 atoms): 249 to 471 s each on 60 vCPUs (Intel Xeon).", "r²SCAN+rVV10 single point of a slab in our DFT code, 3 runs (120 to 160 atoms): 68 to 203 s each on 16 vCPUs (AMD EPYC, Intel Xeon)."]}